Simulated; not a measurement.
{"formula": "AgMg4(AsO4)3", "space_group": "I-42d", "property": "band gap", "method": {"name": "HSE06, without phonons or spin–orbit coupling, but for the values that name the coupling", "program": "dft", "known_error": "In our tests on 80 compounds of Cu or Ag, HSE06 missed the measured gap by 0.35 eV on average, and was usually too narrow."}, "notes": ["HSE06's band edges were sought on its k-mesh, at points where the ground state's bands lie at or near their edges, and where its own levels pointed to a narrower gap. So a place that symmetry doesn't fix is usually taken from those bands, and is only rough.", "Coordinates of k are in the reciprocal axes of the conventional cell."], "structure": {"cell": {"a": 6.813, "c": 19.459}, "sites": [["Ag", "4a", 0, 0, 0], ["Mg", "8c", 0, 0, 0.2704], ["Mg", "8d", 0.2583, 0.25, 0.125], ["As", "4b", 0, 0, 0.5], ["As", "8d", 0.841, 0.25, 0.125], ["O", "16e", 0.0055, 0.1977, 0.1887], ["O", "16e", 0.0479, 0.2162, 0.3503], ["O", "16e", 0.0617, 0.2064, 0.5432]], "relaxed_in": "r²SCAN", "starting_structure": "a guess, made by putting other elements into another crystal's structure, and relaxing or resizing it with learned potentials"}, "values": {"band_gap_eV": 3.93, "gap_type": "indirect", "valence_top_at": "near k = (0.43, 0.43, 0)", "conduction_bottom_at": "Γ", "least_direct_gap_eV": 4.05, "least_direct_gap_at": "Γ", "band_gap_with_spin_orbit_eV": 3.88}, "ground_state": {"method": "r²SCAN", "program": "dft", "energy_above_hull_meV_per_atom": 0, "band_gap_eV": 2.62, "magnetic_order": "none"}, "notes_on_the_results": {"notes": ["The gap with spin–orbit coupling is HSE06's, less the 0.05 eV that the coupling takes from the gap in r²SCAN on this structure."]}, "run_times": {"this_property": ["HSE06 single point with band energies (40 atoms, 32 k-points, bands at 3 k-points): 85 s on 16 vCPUs (AMD EPYC).", "r²SCAN+SOC single point with band energies (40 atoms, 32 k-points, with a search for the band edges over many further k-points): 2.2 min on 16 vCPUs (AMD EPYC).", "Together these used 58 vCPU-minutes.", "Of these, the runs added for a study of the band edges with spin–orbit coupling (methods run: r²SCAN+SOC) used 35 vCPU-minutes.", "A calculation may also rest on runs that weren't added for it."]}}